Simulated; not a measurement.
{"formula": "Ni2CoSe4", "space_group": "Imma", "property": "magnetic ground state among collinear orders", "method": {"name": "r²SCAN", "program": "dft", "known_error": "On metals of V to Ni other than oxides and halides in our tests, it told rightly whether a magnet has a net moment or is an antiferromagnet in 82 of 96, made strong magnets' net moments 14% too large on average, and gave moments to 13 of 22 that have no magnetic order. Its competing phases and elements may have used any of our builds. Put on one zero, their energies agreed within 0.13 meV per atom in nine of ten, but about one magnetic run in fifty ended in another state."}, "caution": "Some of these results are doubtful; see the notes after them.", "values": {"magnetic_order": "none", "kind_of_order_is_decided_in_this_method": true, "net_moment_μB_per_formula_unit": 0.0}, "structure": {"cell": {"a": 6.943, "b": 7.022, "c": 9.865}, "sites": [["Ni", "4a", 0, 0, 0], ["Ni", "4e", 0, 0.25, 0.626], ["Co", "4c", 0.25, 0.25, 0.25], ["Se", "8h", 0, 0.0205, 0.2429], ["Se", "8i", 0.2345, 0.25, 0.0101]], "relaxed_in": "r²SCAN", "starting_structure": "a guess, made by putting other elements into another crystal's structure, and relaxing or resizing it with learned potentials"}, "ground_state": {"method": "r²SCAN", "program": "dft", "energy_above_hull_meV_per_atom": 0}, "notes_on_the_results": {"notes": ["Learned potentials relaxed some other structures of this formula and put them higher, and DFT didn't calculate them, so one may still be lower.", "No lower state came from starting with parallel or opposed spins. The first, coarse run had moments, which died in the relaxation."]}}